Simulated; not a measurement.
{"material": "Fdd2 Au₂O₃(010) on Pbca PdS₂(001)", "family": "junctions of semiconductors and insulators", "design": {"substrate": "PdS2", "film": "Au2O3", "fit": 1}, "method": "One abrupt interface between two stoichiometric slabs in vacuum, at 0 K, with the film strained to the substrate. Indices are on the axes of each space group's standard setting. Each crystal was relaxed beforehand in r²SCAN+rVV10 in VASP. The learned potential PET-MAD ranked its faces and endings, and with D3 chose the arrangement, and but for magnetic metals and some other magnets set the film's thinning and inner displacements and each slab's far face, which DFT holds as they are. r²SCAN+rVV10 in our DFT code (PAW, 480 eV, dipole correction) relaxed up to 6 Å on each side of the interface, and the same atoms of each slab alone, for up to three pairs of endings. The values are those of the pair with the highest work of separation less the cost of its two cuts, which is the potential's less what the bare slabs gain in DFT. Band edges are those of the unstrained bulk crystals in HSE06, plus any spin–orbit shift from r²SCAN in VASP, lined up by the atoms' potentials in each slab's middle, and followed to the interface along any field there.", "check_against_measurements": {"summary": "The valence offsets were compared with published measurements on 103 pairs, whatever face was measured, and the conduction offsets on 40, many of them derived from measured gaps. They were 0.91 and 0.93 eV off (root mean square). Half of the valence offsets were within 0.38 eV, but 19 missed by over 1 eV, and the worst by 3.9 eV. Sorted afterwards, those with a face that is said to be made neutral by a partly filled plane, or with a warning of a field, did no better than predicting no change, and those with a gap of over 6 eV were about 1.2 eV off. The work and the dipole are unchecked. About a fifth of the library was added after this comparison: most of its magnets, ordered alloys and semimetals, every crystal of over 24 atoms, and those with Pr, Nd or a noble gas.", "properties": {"valence offset": {"bar": "missed, with a mean error in a change of 0.92 eV, against a bar of 0.35 and 1.76 for predicting no change", "least_change_taken_as_resolved": "0.95 eV"}, "conduction offset": {"bar": "missed, with a mean error in a change of 0.70 eV, against a bar of 0.35 and 1.42 for predicting no change", "least_change_taken_as_resolved": "0.95 eV"}}}, "known_limit": "Our DFT code often warns that a k-mesh, which is shifted off Γ, lacks the crystal's symmetry. For 107 bulk crystals with that warning, the HSE06 gaps were within 0.1 eV of VASP's. Its effect on the slabs is untested.", "warnings": ["Nothing tests how far the two crystals would react in time, or whether this interface could be grown. Other faces, endings or oxygen contents can give very different values."], "caution": "Some of these results are doubtful; see the notes after them.", "substrate": {"formula": "PdS2", "space_group": "Pbca", "lattice_lengths_A": [5.48, 5.559, 7.543], "face": "(001)", "cells_in_the_ending": 1, "outer_planes_before_relaxing": "S₂, Pd₂ at 0.6 Å, S₂ at 1.2 Å", "on_the_relaxed_bare_face": "each element's outermost atom lies at a depth of 0.0 Å for S and 0.7 Å for Pd", "hse06_gap_eV": 0.91, "r2scan_rvv10_gap_without_spin_orbit_coupling_eV": 0.12, "spin_orbit_coupling_included": true, "bare_ionisation_energy_eV": 5.36, "bare_electron_affinity_eV": 4.45}, "film": {"formula": "Au2O3", "space_group": "Fdd2", "lattice_lengths_A": [10.542, 12.862, 3.847], "face": "(010)", "cells_in_the_ending": 1, "outer_planes_before_relaxing": "O, Au at 0.5 Å, O at 1.1 Å, Au at 1.6 Å", "on_the_relaxed_bare_face": "each element's outermost atom lies at a depth of 0.0 Å for O and 0.5 Å for Au", "note": "The lattice lengths are the unstrained crystal's, and the bare levels the strained film's.", "hse06_gap_eV": 2.5, "r2scan_rvv10_gap_without_spin_orbit_coupling_eV": 1.28, "spin_orbit_coupling_included": true, "bare_ionisation_energy_eV": 7.6, "bare_electron_affinity_eV": 5.1}, "fit": "3 cells of Au₂O₃(010) on 2 of PdS₂(001), with [103] along [110], in 60.9 Å² and 177 atoms; the film is strained by +4.0% and −3.7% in the plane and +0.0% along its normal", "values": {"valence_offset_eV": -0.64, "conduction_offset_eV": 0.96, "work_of_separation_J_per_m2": 1.07, "shortest_distance_across_A": 2.38, "interface_dipole_eV": 1.61, "alignment": "straddling (type I), with the lower conduction edge in PdS₂ and the higher valence edge in PdS₂"}, "standard_errors": {}, "definitions": {"valence_offset_eV": "The film's valence edge less the substrate's.", "conduction_offset_eV": "The film's conduction edge less the substrate's.", "work_of_separation_J_per_m2": "The energy to part the interface into two relaxed slabs, with the film still strained.", "shortest_distance_across_A": "The shortest distance between an atom of the substrate and one of the film.", "interface_dipole_eV": "How far joining raises the film's levels against the substrate's, from where a common vacuum level puts them."}, "search": ["the learned potential PET-MAD, with D3's dispersion, relaxed 32 placings, and has a work of separation of 1.10 J/m² for this one", "PdS₂ ends, before relaxing and in one cell of its face, in S₂, Pd₂ at 0.6 Å, S₂ at 1.2 Å", "Au₂O₃ ends, before relaxing and in one cell of its face, in O, Au at 0.5 Å, O at 1.1 Å, Au at 1.6 Å"], "other_endings": [], "bonding": "shortest distance across 2.38 Å (Au–S, the film's atom first); contacts within 1.17 times their covalent radii and 0.7 Å of both atoms' shortest: Au–S 3.3 per nm² at 2.38–2.39 Å, Au–Pd 1.6 per nm² at 2.73 Å", "structure": {"cell_A": [[5.48, 5.559, 0.0], [-5.48, 5.559, 0.0], [0.0, 0.0, 56.0]], "symbols": "S S Pd Pd S S S S Pd Pd S S S S Pd Pd S S S S Pd Pd S S S S Pd Pd S S S S Pd Pd S S S S Pd Pd S S S S Pd Pd S S S S Pd Pd S S S S Pd Pd S S S S Pd Pd S S S S Pd Pd S S O Au O Au O O Au O Au O O Au O Au O O Au O Au O O Au O Au O O Au O Au O O Au O Au O O Au O Au O O Au O Au O O Au O Au O O Au O Au O O Au O Au O O Au O Au O O Au O Au O O Au O Au O O Au O Au O O Au O Au O O Au O Au O O Au O Au O O Au O Au O O Au O Au O", "substrate_atoms": 72, "positions_from_the_learned_potential_A": [[-0.57, 10.48, 6.5], [-2.17, 7.71, 6.5], [-2.73, 5.54, 7.15], [-0.01, 2.76, 7.15], [0.58, 0.6, 7.74], [2.16, 3.38, 7.73], [-2.16, 6.17, 10.25], [-0.58, 8.95, 10.25], [0.0, 0.0, 10.85], [-2.74, 8.34, 10.85], [2.17, 4.95, 11.47], [0.57, 2.17, 11.47], [-0.57, 10.51, 14.01], [-2.17, 7.73, 14.01], [-2.74, 5.56, 14.62], [0.0, 2.78, 14.62], [0.57, 0.61, 15.24], [2.17, 3.39, 15.24], [-2.17, 6.17, 17.78], [-0.57, 8.95, 17.78], [0.0, 0.0, 18.4], [-2.74, 8.34, 18.4], [2.17, 4.95, 19.01], [0.57, 2.17, 19.01], [-0.57, 10.51, 21.55], [-2.17, 7.73, 21.55], [-2.74, 5.56, 22.17], [-0.0, 2.78, 22.16], [0.57, 0.62, 22.78], [2.16, 3.4, 22.77], [-2.1, 6.26, 25.17], [-0.49, 9.07, 25.23], [-0.01, 0.14, 25.96], [2.76, 2.86, 25.7], [2.13, 4.92, 26.51], [0.61, 2.31, 26.46], [-0.57, 4.93, 6.5], [3.31, 7.71, 6.5], [2.75, 5.54, 7.15], [-0.01, 8.32, 7.15], [0.58, 6.16, 7.74], [-3.32, 3.38, 7.73], [3.32, 6.17, 10.25], [-0.58, 3.39, 10.25], [0.0, 5.56, 10.85], [2.74, 8.34, 10.85], [-3.31, 4.95, 11.47], [0.57, 7.73, 11.47], [-0.57, 4.95, 14.01], [3.31, 7.73, 14.01], [2.74, 5.56, 14.62], [-0.0, 8.34, 14.62], [0.57, 6.17, 15.24], [-3.31, 3.39, 15.24], [3.31, 6.17, 17.78], [-0.57, 3.39, 17.78], [0.0, 5.56, 18.4], [2.74, 8.34, 18.4], [-3.31, 4.95, 19.01], [0.57, 7.73, 19.01], [-0.57, 4.95, 21.55], [3.31, 7.73, 21.55], [2.74, 5.56, 22.14], [-0.0, 8.34, 22.17], [0.58, 6.17, 22.77], [-3.32, 3.39, 22.79], [3.28, 6.29, 25.44], [-0.57, 3.5, 25.26], [-0.01, 5.65, 25.97], [-2.76, 2.91, 26.02], [-3.31, 5.18, 26.48], [0.55, 7.88, 26.57], [-1.31, 3.81, 49.5], [0.05, 2.51, 48.97], [-4.0, 6.74, 48.77], [-2.52, 4.11, 47.99], [-1.04, 1.72, 47.38], [-3.78, 4.4, 46.36], [0.19, 1.2, 45.88], [-1.26, 3.7, 45.3], [2.76, 6.73, 44.72], [-4.24, 6.23, 44.25], [-1.5, 1.59, 43.14], [0.03, 0.22, 42.69], [1.48, 2.74, 42.09], [2.93, 7.64, 41.5], [-1.02, 3.43, 41.04], [1.72, 8.06, 39.92], [0.18, 3.01, 39.47], [-1.26, 1.82, 38.87], [-2.72, 3.0, 38.28], [1.24, 2.52, 37.83], [-1.5, 3.45, 36.71], [0.03, 2.07, 36.26], [-4.0, 6.44, 35.66], [-2.55, 3.93, 35.07], [-1.02, 1.57, 34.62], [-3.76, 4.36, 33.49], [0.19, 1.15, 33.04], [-1.25, 3.67, 32.46], [2.77, 6.73, 31.85], [-4.22, 6.22, 31.42], [-1.48, 1.63, 30.33], [0.05, 0.27, 29.82], [1.51, 2.94, 29.13], [3.01, 7.85, 28.64], [-1.03, 3.59, 28.25], [4.17, 5.66, 49.5], [0.05, 9.93, 48.97], [1.48, 8.59, 48.77], [2.96, 5.96, 47.99], [-1.04, 9.13, 47.38], [1.7, 6.25, 46.36], [0.19, 8.61, 45.88], [4.22, 5.56, 45.3], [2.76, 3.02, 44.72], [1.24, 8.08, 44.25], [-1.5, 9.01, 43.14], [0.03, 7.63, 42.69], [-4.0, 4.59, 42.09], [2.93, 3.93, 41.5], [4.46, 5.28, 41.04], [1.72, 4.36, 39.92], [0.18, 10.42, 39.47], [-1.26, 9.23, 38.87], [2.76, 4.86, 38.28], [-4.24, 4.37, 37.83], [3.98, 5.3, 36.71], [0.03, 9.48, 36.26], [1.48, 8.3, 35.66], [2.93, 5.78, 35.07], [-1.02, 8.99, 34.62], [1.72, 6.21, 33.49], [0.19, 8.56, 33.02], [4.21, 5.53, 32.45], [2.76, 3.03, 31.85], [1.24, 8.07, 31.36], [-1.52, 9.04, 30.29], [-0.02, 7.68, 29.75], [-4.04, 4.55, 29.21], [2.99, 4.19, 28.63], [4.5, 5.43, 28.2], [-1.31, 7.52, 49.5], [0.05, 6.22, 48.97], [1.48, 4.88, 48.77], [-2.52, 7.82, 47.99], [-1.04, 5.43, 47.38], [1.7, 2.55, 46.36], [0.19, 4.9, 45.88], [-1.26, 7.41, 45.3], [-2.72, 4.88, 44.72], [1.24, 4.37, 44.25], [-1.5, 5.3, 43.14], [0.03, 3.93, 42.69], [1.48, 6.44, 42.09], [-2.55, 5.78, 41.5], [-1.02, 7.13, 41.04], [-3.76, 6.21, 39.92], [0.18, 6.72, 39.47], [-1.26, 5.52, 38.87], [-2.72, 6.71, 38.28], [1.24, 6.23, 37.83], [-1.5, 7.15, 36.71], [0.03, 5.78, 36.26], [1.48, 4.59, 35.66], [-2.55, 7.64, 35.07], [-1.02, 5.28, 34.62], [1.72, 2.5, 33.49], [0.19, 4.86, 33.05], [-1.27, 7.39, 32.43], [-2.71, 4.87, 31.88], [1.27, 4.41, 31.41], [-1.51, 5.4, 30.37], [0.04, 4.05, 29.82], [1.46, 6.62, 28.97], [-2.55, 5.76, 28.65], [-1.2, 7.17, 28.22]], "relaxed_positions_A": [[-0.57, 10.48, 6.5], [-2.17, 7.71, 6.5], [-2.73, 5.54, 7.15], [-0.01, 2.76, 7.15], [0.58, 0.6, 7.74], [2.16, 3.38, 7.73], [-2.16, 6.17, 10.25], [-0.58, 8.95, 10.25], [0.0, 0.0, 10.85], [-2.74, 8.34, 10.85], [2.17, 4.95, 11.47], [0.57, 2.17, 11.47], [-0.57, 10.51, 14.01], [-2.17, 7.73, 14.01], [-2.74, 5.56, 14.62], [0.0, 2.78, 14.62], [0.57, 0.61, 15.24], [2.17, 3.39, 15.24], [-2.17, 6.17, 17.78], [-0.57, 8.95, 17.78], [0.0, 0.0, 18.4], [-2.74, 8.34, 18.4], [2.17, 4.95, 19.01], [0.57, 2.17, 19.01], [-0.57, 10.51, 21.55], [-2.17, 7.73, 21.55], [-2.74, 5.56, 22.18], [-0.0, 2.78, 22.17], [0.57, 0.62, 22.79], [2.16, 3.4, 22.78], [-2.13, 6.25, 25.15], [-0.5, 9.06, 25.22], [-0.04, 0.13, 25.97], [2.75, 2.85, 25.71], [2.11, 4.91, 26.53], [0.6, 2.3, 26.46], [-0.57, 4.93, 6.5], [3.31, 7.71, 6.5], [2.75, 5.54, 7.15], [-0.01, 8.32, 7.15], [0.58, 6.16, 7.74], [-3.32, 3.38, 7.73], [3.32, 6.17, 10.25], [-0.58, 3.39, 10.25], [0.0, 5.56, 10.85], [2.74, 8.34, 10.85], [-3.31, 4.95, 11.47], [0.57, 7.73, 11.47], [-0.57, 4.95, 14.01], [3.31, 7.73, 14.01], [2.74, 5.56, 14.62], [0.0, 8.34, 14.62], [0.57, 6.17, 15.24], [-3.31, 3.39, 15.24], [3.31, 6.17, 17.78], [-0.57, 3.39, 17.78], [0.0, 5.56, 18.4], [2.74, 8.34, 18.4], [-3.31, 4.95, 19.01], [0.57, 7.73, 19.01], [-0.57, 4.95, 21.55], [3.31, 7.73, 21.55], [2.74, 5.56, 22.15], [-0.0, 8.34, 22.18], [0.58, 6.17, 22.79], [-3.31, 3.39, 22.81], [3.26, 6.28, 25.44], [-0.58, 3.5, 25.24], [-0.02, 5.65, 25.97], [-2.79, 2.89, 26.02], [-3.33, 5.18, 26.49], [0.52, 7.86, 26.59], [-1.32, 3.8, 49.49], [0.05, 2.5, 48.96], [-4.0, 6.73, 48.76], [-2.53, 4.1, 47.98], [-1.04, 1.71, 47.37], [-3.78, 4.39, 46.35], [0.18, 1.19, 45.87], [-1.26, 3.69, 45.28], [2.76, 6.72, 44.71], [-4.24, 6.22, 44.24], [-1.5, 1.58, 43.13], [0.02, 0.21, 42.67], [1.47, 2.73, 42.08], [2.92, 7.62, 41.49], [-1.03, 3.42, 41.03], [1.71, 8.05, 39.91], [0.18, 3.0, 39.46], [-1.27, 1.81, 38.86], [-2.72, 2.99, 38.27], [1.24, 2.51, 37.81], [-1.5, 3.44, 36.7], [0.02, 2.06, 36.25], [-4.01, 6.43, 35.65], [-2.56, 3.92, 35.06], [-1.03, 1.56, 34.6], [-3.77, 4.35, 33.48], [0.19, 1.15, 33.03], [-1.26, 3.68, 32.45], [2.76, 6.72, 31.85], [-4.23, 6.2, 31.4], [-1.48, 1.61, 30.33], [0.04, 0.25, 29.81], [1.51, 2.94, 29.14], [3.01, 7.85, 28.66], [-1.03, 3.58, 28.24], [4.16, 5.65, 49.49], [0.05, 9.91, 48.96], [1.48, 8.58, 48.76], [2.95, 5.95, 47.98], [-1.04, 9.12, 47.37], [1.7, 6.24, 46.35], [0.18, 8.6, 45.87], [4.22, 5.54, 45.28], [2.76, 3.01, 44.71], [1.24, 8.07, 44.24], [-1.5, 8.99, 43.13], [0.02, 7.62, 42.67], [-4.01, 4.58, 42.08], [2.92, 3.92, 41.49], [4.45, 5.27, 41.03], [1.71, 4.35, 39.91], [0.18, 10.41, 39.46], [-1.27, 9.22, 38.86], [2.76, 4.84, 38.27], [-4.24, 4.36, 37.81], [3.98, 5.29, 36.7], [0.02, 9.47, 36.25], [1.47, 8.29, 35.65], [2.92, 5.77, 35.06], [-1.03, 8.97, 34.6], [1.71, 6.2, 33.48], [0.18, 8.56, 33.01], [4.21, 5.54, 32.44], [2.75, 3.02, 31.85], [1.23, 8.04, 31.35], [-1.52, 9.02, 30.29], [-0.03, 7.67, 29.75], [-4.04, 4.56, 29.2], [2.99, 4.2, 28.64], [4.5, 5.42, 28.2], [-1.32, 7.5, 49.49], [0.05, 6.21, 48.96], [1.48, 4.87, 48.76], [-2.53, 7.81, 47.98], [-1.04, 5.42, 47.37], [1.7, 2.54, 46.35], [0.18, 4.89, 45.87], [-1.26, 7.4, 45.28], [-2.72, 4.87, 44.71], [1.24, 4.36, 44.24], [-1.5, 5.29, 43.13], [0.02, 3.91, 42.67], [1.47, 6.43, 42.08], [-2.56, 5.77, 41.49], [-1.03, 7.12, 41.03], [-3.77, 6.2, 39.91], [0.18, 6.7, 39.46], [-1.27, 5.51, 38.86], [-2.72, 6.7, 38.27], [1.24, 6.22, 37.81], [-1.5, 7.14, 36.7], [0.02, 5.77, 36.25], [1.47, 4.58, 35.65], [-2.56, 7.62, 35.06], [-1.03, 5.27, 34.6], [1.71, 2.49, 33.48], [0.19, 4.86, 33.04], [-1.28, 7.39, 32.43], [-2.71, 4.87, 31.88], [1.26, 4.39, 31.41], [-1.5, 5.37, 30.37], [0.03, 4.04, 29.82], [1.47, 6.63, 28.96], [-2.55, 5.77, 28.66], [-1.21, 7.18, 28.22]], "largest_force_eV_per_A": 0.009}, "notes_on_the_results": {"warnings": ["Alone, the slab of Au₂O₃ has states deep in its gap, as a face that isn't fully reconstructed does. Its bare levels, the dipole and the work may therefore be far from a real surface's, and so may the line-up where the crystals hardly bond."]}, "run_times": ["structure search with the learned potential PET-MAD and D3 (177 atoms): 311 s on 16 vCPUs (Intel Xeon).", "r²SCAN+rVV10 potentials and edges of a bulk crystal in our DFT code, 2 runs (10 to 12 atoms): 5 to 10 s each on 16 vCPUs (AMD EPYC).", "HSE06 band edges of a bulk crystal in our DFT code, 2 runs (10 to 12 atoms): 8 to 13 s each on 16 vCPUs (AMD EPYC).", "r²SCAN+rVV10 relaxation of a slab in our DFT code, 3 runs (72 to 177 atoms): 43 to 489 s each on 16 vCPUs (AMD EPYC, Intel Xeon).", "r²SCAN+rVV10 single point of a slab in our DFT code, 3 runs (72 to 177 atoms): 115 to 961 s each on 16 vCPUs (Intel Xeon)."]}